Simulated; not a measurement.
{"property": "how strain changes a point defect's energies", "host": "α-quartz", "formula": "SiO2", "defect": "Zr on a site of Si paired with an interstitial K", "symbol": "Zr_Si–K_i", "method": "Plane-wave PAW DFT, in a supercell of 144 sites with one k-point away from Γ, Gaussian smearing of 0.01 eV and no symmetry, at 0 K and without vibrations, dispersion or spin–orbit coupling. Each charge starts from its own lowest site, structure and spin, which a search of many sites, rebonded shapes and random moves had found in r²SCAN and HSE06, without strain and with an older build. HSE06 relaxed the atoms to 0.005 eV/Å without strain, and to 0.01 at each strain of the series. DD-r²SCAN and r²SCAN each moved the atoms again, without strain. Each method has its own lattice and elastic constants, and its cutoff's middle is 510 eV in HSE06, 570 eV in DD-r²SCAN and 570 eV in r²SCAN. DD-r²SCAN is a dielectric-dependent global hybrid on r²SCAN, whose 41.7% of exact exchange is the inverse of r²SCAN's optical permittivity. G₀W₀ gives only the slope of the host's gap, on r²SCAN's orbitals and lattice and among 4×4×2 k-points, and warned that its gap or screening isn't converged. Each relaxed cell was searched for lower electronic states. A strained one starts from the unstrained structure and magnetic order, so another form may come lower under strain. Dipoles come from the stress less the perfect supercell's, averaged over the defect's own symmetry. Charged formation energies have Kumagai and Oba's correction, with r²SCAN's static permittivity and its slope in the strain. Their dipoles take the band edge's own slope, in place of the program's estimated offset.", "known_error": "Against measurements, and as a share of their mean size, HSE06 missed the volumes of 12 dopants in Si, Ge, GaAs and diamond by 20% on average, the pressure shifts of 16 levels in Si, Ge, GaAs and InP by 19%, and the traceless dipoles of 6 defects in Si and diamond by 26%, with every clear sign right. Most of those levels' shifts are largely the band's own. No other host was checked, and so no oxide or nitride.", "definitions": "Strain and stress are positive in tension. The conventional cell's a lies along x and its b in the plane of x and y, and tensors are listed as xx, yy, zz, yz, xz and xy. The elastic dipole is minus the formation energy's slope in the strain, with the atoms' chemical potentials fixed. The relaxation volume is that energy's slope in the pressure, where 1 Å³ is 6.24 meV/GPa. It's the crystal's change of volume at a fixed number of sites. An atom's listed neighbours are only its nearest, and may leave out bonds that are over about a tenth longer. A charged defect's values depend on where its electrons go, and have the Fermi level tied to the valence band's top unless they name the conduction band. Where a strain splits either edge, dipoles and slopes take its mean, while the series takes the highest valence state and the lowest conduction one. Under biaxial strain the crystal is a film on the named plane with a free face, and under uniaxial stress a bar along the named direction with free sides, both by linear elasticity. Slopes are for the printed orientation under each equivalent plane or direction. The series takes at each sign the one that lowers the energy most, as if the defect could turn. The values hold only for the printed form and its copies under the host's symmetry. Any form on an unlike site or along an unlike bond wasn't strained, though it can lie close in energy and have slopes of the other sign.", "notes": ["In this host relaxation volumes, and the slopes that follow from them, can depend on the supercell's size. In r²SCAN a larger supercell changed 5 of 14 tested states' relaxation volumes in this host by 12 to 26%.", "A charged state's volume from the pressure series' energies is rough in this host. A level that involves a strongly relaxed state can depend on the cell. ", "By the search it can also take the charge -1, at which it wasn't strained.", "In HSE06 even the far atoms around the charge +1 moved by a mean 0.14 Å, so its dipole probably depends on the supercell.", "The series has no value for the charge +1 at a volume change of +1.5%, a biaxial strain of +1%, a biaxial strain of +2% and a uniaxial strain of +1%, since the whole supercell distorted, so the strained host may not be stable around it."], "host_crystal": {"space_group": "P3_221", "a_b_c_Å": {"HSE06": [4.982, 4.982, 5.467], "DD-r²SCAN": [4.904, 4.904, 5.392], "r²SCAN": [4.919, 4.919, 5.416]}, "volume_per_atom_Å3": {"HSE06": 13.06, "DD-r²SCAN": 12.48, "r²SCAN": 12.61}, "bulk_modulus_GPa": {"HSE06": 32, "DD-r²SCAN": 36, "r²SCAN": 38}, "elastic_constants_in_HSE06_GPa": {"C11": 87, "C12": -3, "C13": 7, "C14": 20, "C24": -20, "C33": 94, "C44": 55, "C56": 20, "C66": 45}, "band_gap_eV": {"HSE06": 7.7, "DD-r²SCAN": 10.63, "r²SCAN": 6.61}, "gap_under_pressure_meV_per_GPa": {"HSE06": 105.0, "DD-r²SCAN": 129.0, "r²SCAN": 93.1, "G₀W₀": 77.2}, "dipole_to_add_per_unit_charge_for_the_conduction_band_in_HSE06_eV": [3.5, 3.5, 3.0, 0.0, 0.0, 0.0]}, "states": [{"charge": 1, "net_spin_μB": 0, "structure_in_HSE06": {"point_group_within_0.1_Å": "1", "in_words": "One Zr has 4 O at 1.92 to 1.96 Å, and lies 0.16 Å from a site of Si, which in the perfect crystal has 4 neighbours at a mean 1.61 Å. One K lies between the sites, with 6 O at 2.45 to 2.72 Å, 5 Si at 3.02 to 3.18 Å, 1 O at 3.07 Å and 1 Zr at 3.45 Å. One O has 2 Si at 1.62 Å, and lies 0.72 Å from a site of O, which in the perfect crystal has 2 neighbours at a mean 1.61 Å. The host's other largest moves are O by 0.56 Å, Si by 0.54 Å, O by 0.51 Å and O by 0.49 Å.", "nearest_atoms_Å": ["Zr 0.06 1.49 -2.01", "O -0.94 -1.62 0.96", "K 0.97 -0.08 0.93", "Si -0.16 -2.84 1.67", "Si -1.80 -0.72 -0.09", "O 0.37 2.72 -0.56", "O -1.06 2.21 -3.39", "O 1.89 1.27 -2.56", "O -0.70 -0.05 -1.07", "O 3.16 0.99 0.65", "O 1.60 1.64 2.69", "O 1.28 -2.30 2.21", "O -2.79 -1.65 -0.92", "O 2.78 -1.23 -0.75", "O -0.95 1.95 2.22", "Si 2.82 2.17 1.74", "Si 0.13 1.73 3.41", "Si 3.92 -0.22 -0.15"]}, "Bader_charges_and_volumes_in_HSE06": "Zr +2.70 e and 12.2 Å³; K +0.85 e and 16.5 Å³; O -1.68 e and 15.6 Å³; the perfect host's O -1.68 e and 18.2 Å³; the perfect host's Si +3.35 e and 2.7 Å³", "elastic_dipole_eV": {"HSE06": [12.6, 8.9, 9.0, -1.1, 1.0, 6.2], "DD-r²SCAN": [15.0, 8.8, 9.9, -1.9, 0.9, 6.7], "r²SCAN": [15.5, 9.1, 10.4, -2.2, 0.6, 6.6]}, "relaxation_volume_Å3": {"HSE06": 51.4, "DD-r²SCAN": 50.5, "r²SCAN": 49.4}, "relaxation_volume_with_the_Fermi_level_at_the_conduction_band_Å3": {"HSE06": 68.2, "DD-r²SCAN": 71.1, "r²SCAN": 64.3}, "slopes_of_the_formation_energy": {"meV_per_%_of_biaxial_strain": {"(0 0 1)": {"HSE06": -202, "DD-r²SCAN": -222, "r²SCAN": -221}}, "meV_per_%_of_strain_under_uniaxial_stress": {"[1 0 0]": {"HSE06": -120, "DD-r²SCAN": -138, "r²SCAN": -138}, "[1 1 0]": {"HSE06": -138, "DD-r²SCAN": -136, "r²SCAN": -134}, "[0 1 0]": {"HSE06": -32, "DD-r²SCAN": -10, "r²SCAN": -5}}}}], "agreement_of_the_methods": "Each of the defect's volumes and slopes has 3 methods. Of the 6 that aren't close to zero, they agree on every sign, and their range is a median 9% of the largest size.", "series_in_HSE06": {"hydrostatic_pressure": {"volume_change_%": [-1.5, 0.0, 1.5], "pressure_GPa": [0.52, 0.0, -0.45], "band_gap_eV": [7.754, 7.702, 7.649], "charge_+1": {"change_in_formation_energy_meV": [156, 0, null], "the_same_at_the_conduction_band_meV": [207, 0, null], "mean_distance_from_Zr_to_its_4_nearest_O_Å": [1.934, 1.933, null], "mean_distance_from_K_to_its_6_nearest_O_Å": [2.556, 2.558, null]}}, "biaxial_strain_on_(0 0 1)": {"strain_%": [-2.0, -1.0, 0.0, 1.0, 2.0], "stress_GPa": [-1.82, -0.88, 0.0, 0.78, 1.53], "volume_change_per_unit_strain": 1.85, "band_gap_eV": [7.834, 7.768, 7.702, 7.633, 7.55], "rise_of_the_valence_top_beyond_its_mean_slope_meV": [-1, -1, 0, 4, 21], "charge_+1": {"change_in_formation_energy_meV": [424, 205, 0, null, null], "the_same_at_the_conduction_band_meV": [556, 271, 0, null, null], "mean_distance_from_Zr_to_its_4_nearest_O_Å": [1.935, 1.934, 1.933, null, null], "mean_distance_from_K_to_its_6_nearest_O_Å": [2.552, 2.557, 2.558, null, null]}}, "uniaxial_stress_along_[1 0 0]_unless_another_is_named": {"strain_%": [-1.0, 0.0, 1.0], "stress_GPa": [-0.8, 0.0, 0.8], "volume_change_per_unit_strain": 0.89, "band_gap_eV": [7.733, 7.702, 7.657], "rise_of_the_valence_top_beyond_its_mean_slope_meV": [0, 0, 13], "charge_+1": {"direction": ["[0 1 0]", null, null], "change_in_formation_energy_meV": [29, 0, null], "the_same_at_the_conduction_band_meV": [60, 0, null], "mean_distance_from_Zr_to_its_4_nearest_O_Å": [1.935, 1.933, null], "mean_distance_from_K_to_its_6_nearest_O_Å": [2.554, 2.558, null]}}}, "run_times": ["HSE06 relaxation and search for lower states of the perfect supercell, in the DFT code (144 atoms): 24 s on one H200.", "HSE06 relaxation and search for lower states, in the DFT code (145 atoms): 30 s on one H100.", "HSE06 relaxations and searches for lower states under strain of the perfect supercell, in the DFT code, 2 runs (144 atoms): 36 to 37 s each on one H100.", "HSE06 relaxations and searches for lower states under strain of the perfect supercell, in the DFT code, 2 runs (144 atoms): 38 to 68 s each on one H200.", "HSE06 relaxations and searches for lower states under strain, in the DFT code (145 atoms): 161 s on one H100.", "DD-r²SCAN relaxation and search for lower states of the perfect supercell, in the DFT code (144 atoms): 47 s on one H200.", "DD-r²SCAN relaxation and search for lower states, in the DFT code (145 atoms): 43 s on one H100.", "r²SCAN relaxation and search for lower states of the perfect supercell, in the DFT code (144 atoms): 97 s on 8 vCPUs (AMD EPYC).", "r²SCAN relaxation and search for lower states, in the DFT code (145 atoms): 144 s on 8 vCPUs (AMD EPYC 9755)."]}